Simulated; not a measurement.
{"formula": "ZrCu6In6", "space_group": "Immm", "property": "Bader charges", "method": {"name": "r²SCAN, with Bader's analysis of the density", "program": "our DFT code", "known_error": "In our tests on over 100 crystals, our DFT code's and VASP's mean charges of an element differed by 0.01 e in the median, and by about 0.3 e at most, in perchlorates, where our DFT code's match a calculation with all the electrons."}, "notes": ["Sites are numbered by element in the order of the structure's list, and are given only where an element's atoms differ by 0.05 e or more.", "A Bader charge is not an oxidation state: in a salt it's usually smaller, and in an alloy it also counts how the atoms share the space.", "Our own script averages the atoms' charges, and gives any maximum of the density on a bond between two like atoms of a non-metal or metalloid to those atoms.", "Electrons between the atoms, as in an electride, count as an atom's unless the density has a maximum there."], "values": {"mean_charges_e": {"Zr": 1.29, "Cu": -0.24, "In": 0.03}, "charges_of_unlike_sites_e": {"In1": 0.0, "In2": 0.11, "In3": -0.03}, "mean_basin_volumes_Å3": {"Zr": 17.1, "Cu": 14.1, "In": 19.8}}, "structure": {"cell": {"a": 5.417, "b": 8.996, "c": 9.045}, "sites": [["Zr", "2a", 0, 0, 0], ["Cu", "4h", 0, 0.2563, 0.5], ["Cu", "8k", 0.25, 0.25, 0.25], ["In", "4g", 0, 0.3354, 0], ["In", "4i", 0, 0, 0.3372], ["In", "4j", 0.5, 0, 0.1697]], "relaxed_in": "r²SCAN", "starting_structure": "a guess, made by putting other elements into another crystal's structure, and relaxing or resizing it with learned potentials"}, "ground_state": {"method": "r²SCAN", "program": "our DFT code", "energy_above_hull_meV_per_atom": 7, "magnetic_order": "none"}, "run_times": {"this_property": ["Our DFT code, r²SCAN single point with Bader charges (13 atoms, 384 k-points): 19 s on 16 vCPUs (AMD EPYC)."]}}